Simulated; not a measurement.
{"formula": "Ra2NdPtO6", "space_group": "Fm-3m", "property": "magnetic ground state among collinear orders", "method": {"name": "r²SCAN", "program": "our DFT code", "known_error": "On oxides and halides that come out as metals without a U in our tests, it told rightly whether a magnet has a net moment or is an antiferromagnet in 25 of 44, and gave moments to 32 of 38 that have no magnetic order."}, "notes": ["The moments are spins alone, and a site's is that within a sphere whose radius is about 0.4 of its atom's shortest bond.", "Nearly all the compounds of Ra from which the hull is built are copies of like elements' compounds, so a missing competing phase is likelier than usual.", "Nd is calculated as trivalent, with its 4f electrons held in the core, so their moment and levels are left out. Its PAW file is pslibrary's, regenerated with an added f projector that was set by agreement with VASP.", "Without a U, r²SCAN can turn an insulating oxide or halide with moments into a metal.", "The runs with spin–orbit coupling and without it were VASP's, in r²SCAN, since our DFT code can't add it with our PAW files that hold 4f electrons in the core.", "r²SCAN can give a metal moments that are too large, or that the real one lacks, and can choose the wrong order."], "caution": "Some of these results are doubtful; see the notes after them.", "values": {"magnetic_order_without_4f_moments": "ferromagnetic", "kind_of_order_is_decided_in_this_method": true, "net_moment_without_4f_moments_μB_per_formula_unit": 1.0, "magnetisation_without_4f_moments_T": 0.073, "site_moments_without_4f_moments_μB": {"Pt": 0.34, "O": 0.09}, "spin_polarisation_at_fermi_level_percent_without_4f_moments": -100, "whole_band_gap_of_the_insulating_spin_eV": 2.87, "list_of_orders": [{"order": "parallel spins", "energy_meV_per_magnetic_atom": 0}, {"order": "spins opposed in 1/4 of the Pt–Pt pairs at 6.08 Å", "energy_meV_per_magnetic_atom": 13.7}, {"order": "spins opposed in half of the Pt–Pt pairs at 6.08 Å", "energy_meV_per_magnetic_atom": 29}, {"order": "spins opposed in 2/3 of the Pt–Pt pairs at 6.08 Å (0.2 μB on Pt)", "energy_meV_per_magnetic_atom": 44}]}, "structure": {"cell": {"a": 8.602}, "sites": [["Ra", "8c", 0.25, 0.25, 0.25], ["Nd", "4a", 0, 0, 0], ["Pt", "4b", 0.5, 0.5, 0.5], ["O", "24e", 0.269, 0, 0]], "relaxed_in": "r²SCAN", "starting_structure": "a guess, made by putting other elements into another crystal's structure, with its cell estimated from like compounds, by learned potentials and a fit to DFT's volumes"}, "ground_state": {"method": "r²SCAN", "program": "our DFT code", "energy_above_hull_meV_per_atom": 0}, "notes_on_the_results": {"notes": ["By their coarse meshes of k-points, the list's energies can be several meV off.", "The polarisation is averaged over about 0.1 eV, and is negative since it favours the minority spin.", "This is the lowest state found from nine collinear starts. The list's distances and energies, per Pt, are from rougher runs with fewer k-points, on the structure relaxed from parallel spins. With the full k-points, and relaxed only where that promised a gain, the best other state of short period (spins opposed in half of the pairs at 6.08 Å) lies 30 meV per Pt higher. An order that turns over less often, as with two layers up and two down, or unevenly, as with one spin in four, lies closer to parallel spins, at +16.1 meV per Pt with the full k-points, but isn't counted as the best other state. The list leaves out the state without moments, which lies at +56.", "The Pt ions lie on a symmetry axis and, by a rough count from the net moment, may have their d level partly filled. Uniform strains that split it led to no clearly lower state, but no run started from a Jahn–Teller distortion that alternates from ion to ion. So r²SCAN could have missed a gap that needs such a distortion, or an order of the orbitals or charges.", "It is a half-metal, with its gap in the majority spin.", "Its bands and formation energy have no values with spin–orbit coupling, since the run with it ended with other moments than the run without, which may or may not be the coupling's doing.", "The sizes of their spin moments in μB with the coupling, and in brackets without it, are: Pt 0.17 (0.34), net 0.46 (1.00) per formula unit.", "The ground state leaves out spin–orbit coupling, which is strong on Pt, and can change or remove the moments, and with them the order and any gap."]}}